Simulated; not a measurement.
{"formula": "Ra3ZnNb2O9", "space_group": "P-3m1", "property": "effective masses", "method": {"name": "r²SCAN without spin–orbit coupling or phonons, as the bare bands' conductivity masses, averaged over each edge's carriers at 300 K", "program": "The DFT code and BoltzTraP2 26.3.1", "known_error": "In our tests against HSE06 with spin–orbit coupling, r²SCAN's mean masses were 8% off for the electrons of 12 semiconductors and 13% off for the holes of nine, which were mostly too light."}, "notes": ["A carrier's mass is the harmonic mean over directions.", "The distance to the next band is the least at one k-point, among the states within 0.1 eV of the edge.", "Spin–orbit coupling on its heavy atoms can change the masses markedly.", "The remaining notes are on the crystal's structure and ground state.", "Nearly all the compounds of Ra from which the hull is built are copies of like elements' compounds, so a missing competing phase is likelier than usual.", "In a wide-gap oxide of Ti, V, Nb, Ta, Mo or W, the gap in r²SCAN is typically 0 to 15% below the measured edge of absorption, by our tests."], "values": {"electron_mass_mₑ": 1.3, "electron_masses_by_direction_mₑ": {"in the ab plane": 1.1, "along c": 2.2}, "electron_density_of_states_mass_mₑ": 1.4, "effective_density_of_conduction_states_at_300_K_per_cm3": 3.9e+19, "conduction_bottom_at": "Γ", "distance_to_the_next_conduction_band_eV": 0.13, "hole_mass_mₑ": 2.0, "hole_masses_by_direction_mₑ": {"in the ab plane": 1.9, "along c": 2.2}, "hole_density_of_states_mass_mₑ": 5.0, "effective_density_of_valence_states_at_300_K_per_cm3": 2.8e+20, "valence_top_at": "A", "distance_to_the_next_valence_band_eV": 0.0}, "structure": {"cell": {"a": 5.867, "c": 7.205}, "sites": [["Ra", "1a", 0, 0, 0], ["Ra", "2d", "1/3", "2/3", 0.3351], ["Zn", "1b", 0, 0, 0.5], ["Nb", "2d", "1/3", "2/3", 0.8238], ["O", "3e", 0.5, 0, 0], ["O", "6i", 0.1739, 0.8261, 0.6776]], "relaxed_in": "r²SCAN", "starting_structure": "a guess, made by putting other elements into another crystal's structure, with its cell estimated from like compounds, by learned potentials and a fit to DFT's volumes"}, "ground_state": {"method": "r²SCAN", "program": "dft", "energy_above_hull_meV_per_atom": 0, "magnetic_order": "none"}, "notes_on_the_results": {"notes": ["Two bands meet at the valence top, to within 5 meV."]}, "run_times": {"this_property": ["r²SCAN single point with band energies, 2 runs (15 atoms, 4×4×4 k-mesh): 35 s (bands at 38 k-points) and 52 s (bands at 60 k-points) on 4 vCPUs (Intel Xeon).", "r²SCAN single point with band energies, 4 runs (15 atoms, 4×4×4 k-mesh): from 21 s (bands at 252 k-points) to 35 s (bands at 320 k-points) on 16 vCPUs (Intel Xeon), summing to 1.9 min.", "BoltzTraP2, band interpolation and Boltzmann transport (15 atoms, 10 bands, 543 irreducible k-points): 20 s on 4 vCPUs (Intel Xeon).", "Together these used 38 vCPU-minutes."]}}